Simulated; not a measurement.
{"formula": "BaLaSb2S6", "space_group": "P2_1/c", "property": "effective masses", "method": {"name": "r²SCAN+rVV10 without spin–orbit coupling or phonons, as the bare bands' conductivity masses, averaged over each edge's carriers at 300 K", "program": "The DFT code and BoltzTraP2 26.3.1", "known_error": "In our tests against HSE06 with spin–orbit coupling, r²SCAN's mean masses were 8% off for the electrons of 12 semiconductors and 13% off for the holes of nine, which were mostly too light."}, "notes": ["A carrier's mass is the harmonic mean over directions.", "The distance to the next band is the least at one k-point, among the states within 0.1 eV of the edge.", "Spin–orbit coupling on its heavy atoms can change the masses markedly.", "Coordinates of k are in the reciprocal axes of the conventional cell.", "The remaining notes are on the crystal's structure and ground state.", "The gap in r²SCAN+rVV10 is typically 20 to 30% too narrow, by our tests."], "structure": {"cell": {"a": 4.294, "b": 14.904, "c": 16.007, "beta": 92.5}, "sites": [["Ba", "4e", 0.2621, 0.2045, 0.1731], ["La", "4e", 0.3053, 0.1236, 0.904], ["Sb", "4e", 0.2831, 0.53, 0.8084], ["Sb", "4e", 0.3088, 0.6382, 0.0292], ["S", "4e", 0.153, 0.0121, 0.0527], ["S", "4e", 0.2144, 0.6692, 0.7246], ["S", "4e", 0.2305, 0.7067, 0.4792], ["S", "4e", 0.2615, 0.1808, 0.3721], ["S", "4e", 0.315, 0.099, 0.5883], ["S", "4e", 0.336, 0.5313, 0.2881]], "relaxed_in": "r²SCAN+rVV10", "starting_structure": "a guess, made by putting other elements into another crystal's structure, and relaxing or resizing it with learned potentials"}, "values": {"electron_mass_mₑ": 0.7, "electron_masses_by_direction_mₑ": {"along a": 0.27, "normal to the ab plane": 2.6, "along b": 4.3}, "electron_density_of_states_mass_mₑ": 1.6, "effective_density_of_conduction_states_at_300_K_per_cm3": 5.3e+19, "conduction_bottom_at": "zone-boundary point k = (0, 0.5, 0)", "distance_to_the_next_conduction_band_eV": 0.0, "hole_mass_mₑ": 2.0, "hole_masses_by_direction_mₑ": {"at 6° from a": 1.2, "at 6° from the normal to the ab plane": 2.5, "along b": 3.8}, "hole_density_of_states_mass_mₑ": 2.4, "effective_density_of_valence_states_at_300_K_per_cm3": 9.5e+19, "valence_top_at": "near k = (0.5, 0.08, −0.23)", "distance_to_the_next_valence_band_eV": 0.0}, "ground_state": {"method": "r²SCAN+rVV10", "program": "dft", "energy_above_hull_meV_per_atom": 0, "magnetic_order": "none"}, "notes_on_the_results": {"notes": ["Two bands meet at the conduction bottom, to within 5 meV."]}, "run_times": {"this_property": ["r²SCAN+rVV10 single point with band energies, 7 runs (40 atoms, 10 k-points): from 10 s (bands at 2 k-points) to 4.9 min (bands at 320 k-points) on 16 vCPUs (AMD EPYC), summing to 15 min.", "BoltzTraP2, band interpolation and Boltzmann transport (40 atoms, 9 bands, 640 irreducible k-points): 10 s on 4 vCPUs (AMD EPYC).", "Together these used 4.0 vCPU-hours."]}}